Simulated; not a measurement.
{"series": "Selective deposition: each precursor on a layer of iPrOH [isopropanol] on bare Ru(0001)", "what_changes": "the precursor", "about": "These values are gathered from the members' own records, and the series may have further members that aren't given here. A pair of members is compared in the methods that have both. The methods disagree on it if two put it in opposite orders, each by more than any stated margin, and it's otherwise too close to tell if one is within that margin. Signs are counted likewise. A percentage is null where the mean size is within the margin. Agreement between methods doesn't show that they're right.", "quantities": [{"quantity": "the whole precursor's adsorption energy on the full layer, in eV", "methods_and_checks": ["Plane-wave PAW DFT on slabs in the DFT code. Learned potentials proposed the structures, r²SCAN+rVV10 converged them, and any other method is a single point on those. Energies have no zero-point terms. Each member has the fastest of its searched reactions, by transition-state theory at 250 °C and 10 Pa, so the sort can change along the series. A product can fall back until its by-product leaves, or until a further step uses it up, which is assumed to take a second. An H atom that splits off an arriving molecule on a metal is assumed not to return. The layer is one packing in a small periodic cell, on an ideal slab, and a missing molecule repeats in every cell. A real layer has a range of gaps, and boundaries and dirt, and can spread aside to make room. A co-reactant can also change it, as by hydrolysing a silane's remaining ligands. So these numbers don't say whether a real film grows. No barrier in a layer has been checked against a measurement. Forty cases on layers were searched again, from another seed and with twice the effort. In r²SCAN+rVV10, 76 bound states moved by 0.06 eV on average (5% of the binding), and three were lower by 0.2 to 0.9 eV. 126 reactions' tops moved by 0.15 eV (13% of their mean distance from the gas's level): 12 were lower by 0.2 to 1.3 eV, and 14 higher by 0.2 to 1.0. So the fastest rate at 250 °C moved over a hundredfold on 17 of 75 faces. Both searches share their potentials and their rules for sites, and can miss the same path. These are calculated steps on ideal slabs, and no forecast of whether or where a film grows, even where the methods agree. A rule that we built on such steps called 22 of 50 published cases of selective deposition rightly (44%), where always saying “no selectivity” gets 25."], "members": [{"member": "Hf(NMe₂)₄ [tetrakis(dimethylamido)hafnium]", "r²SCAN+rVV10": -0.64, "rev-vdW-DF2": -0.5, "optB88-vdW": -0.78}, {"member": "HfCl₄ [hafnium tetrachloride]", "note": "It binds more strongly beyond a barrier to its entry.", "r²SCAN+rVV10": -0.44, "rev-vdW-DF2": -0.34, "optB88-vdW": -0.52}, {"member": "HfCp(NMe₂)₃ [(cyclopentadienyl)tris(dimethylamido)hafnium]", "r²SCAN+rVV10": -0.66, "rev-vdW-DF2": -0.54, "optB88-vdW": -0.82}, {"member": "Ru(tmm)(CO)₃ [tricarbonyl(trimethylenemethane)ruthenium]", "r²SCAN+rVV10": -0.49, "rev-vdW-DF2": -0.36, "optB88-vdW": -0.59}, {"member": "RuO₄ [ruthenium tetroxide]", "r²SCAN+rVV10": -4.68, "rev-vdW-DF2": -4.04, "optB88-vdW": -4.17}]}, {"quantity": "the energy of the fastest reaction's top on the full layer, from the reactants, in eV"}, {"quantity": "the whole precursor's adsorption energy on the layer with one molecule missing, in eV", "methods_and_checks": ["Plane-wave PAW DFT on slabs in the DFT code. Learned potentials proposed the structures, r²SCAN+rVV10 converged them, and any other method is a single point on those. Energies have no zero-point terms. Each member has the fastest of its searched reactions, by transition-state theory at 250 °C and 10 Pa, so the sort can change along the series. A product can fall back until its by-product leaves, or until a further step uses it up, which is assumed to take a second. An H atom that splits off an arriving molecule on a metal is assumed not to return. The layer is one packing in a small periodic cell, on an ideal slab, and a missing molecule repeats in every cell. A real layer has a range of gaps, and boundaries and dirt, and can spread aside to make room. A co-reactant can also change it, as by hydrolysing a silane's remaining ligands. So these numbers don't say whether a real film grows. No barrier in a layer has been checked against a measurement. Forty cases on layers were searched again, from another seed and with twice the effort. In r²SCAN+rVV10, 76 bound states moved by 0.06 eV on average (5% of the binding), and three were lower by 0.2 to 0.9 eV. 126 reactions' tops moved by 0.15 eV (13% of their mean distance from the gas's level): 12 were lower by 0.2 to 1.3 eV, and 14 higher by 0.2 to 1.0. So the fastest rate at 250 °C moved over a hundredfold on 17 of 75 faces. Both searches share their potentials and their rules for sites, and can miss the same path. These are calculated steps on ideal slabs, and no forecast of whether or where a film grows, even where the methods agree. A rule that we built on such steps called 22 of 50 published cases of selective deposition rightly (44%), where always saying “no selectivity” gets 25."], "members": [{"member": "Hf(NMe₂)₄ [tetrakis(dimethylamido)hafnium]", "note": "It binds more strongly beyond a barrier to its entry.", "r²SCAN+rVV10": -1.18, "rev-vdW-DF2": -0.31, "optB88-vdW": -0.46}, {"member": "HfCl₄ [hafnium tetrachloride]", "r²SCAN+rVV10": -3.42, "rev-vdW-DF2": -2.93, "optB88-vdW": -3.01}, {"member": "HfCp(NMe₂)₃ [(cyclopentadienyl)tris(dimethylamido)hafnium]", "r²SCAN+rVV10": -1.46, "rev-vdW-DF2": -1.07, "optB88-vdW": -1.19}, {"member": "Ru(tmm)(CO)₃ [tricarbonyl(trimethylenemethane)ruthenium]", "r²SCAN+rVV10": -3.17, "rev-vdW-DF2": -2.53, "optB88-vdW": -2.49}, {"member": "RuO₄ [ruthenium tetroxide]", "r²SCAN+rVV10": -4.66, "rev-vdW-DF2": -4.09, "optB88-vdW": -4.25}]}, {"quantity": "the energy of the fastest reaction's top on the layer with one molecule missing, from the reactants, in eV"}]}